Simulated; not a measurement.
{"material": "Pnma SrRuO₃(010) on Fdd2 Sr₃P₄(110)", "family": "metals on semiconductors and insulators", "design": {"substrate": "Sr3P4", "film": "SrRuO3", "fit": 1}, "method": "One abrupt interface between two stoichiometric slabs in vacuum, at 0 K, with the film strained to the substrate. Indices are on the axes of each space group's standard setting. Each crystal was relaxed beforehand in r²SCAN+rVV10 in VASP. The learned potential PET-MAD ranked its faces and endings, and with D3 chose the arrangement, and but for magnetic metals and some other magnets set the film's thinning and inner displacements and each slab's far face, which DFT holds as they are. r²SCAN+rVV10 in our DFT code (PAW, 480 eV, dipole correction) relaxed up to 6 Å on each side of the interface, and the same atoms of each slab alone, for up to three pairs of endings. The values are those of the pair with the highest work of separation less the cost of its two cuts, which is the potential's less what the bare slabs gain in DFT. Band edges are those of the unstrained bulk crystals in HSE06, plus any spin–orbit shift from r²SCAN in VASP, lined up by the atoms' potentials in each slab's middle, and followed to the interface along any field there.", "check_against_measurements": {"summary": "The barriers were compared with published measurements on 249 pairs, whatever face was measured and with a pair's two barriers related by its measured gap, and were 0.45 eV off for electrons and 0.53 for holes (root mean square), with the largest misses on wide gaps. Their differences between two substrates under one metal beat predicting none, though for electrons only narrowly without the gaps of over 5 eV, but those between two metals on one substrate didn't: they were 0.44 eV off against 0.38, though 70% of those measured at 0.2 eV or more had the right sign. The works were compared with those of 62 pairs, mostly from liquid drops on ceramics or glass and then raised by 28% (the median by which the solid metals' calculated surface energies exceed their liquids' measured surface tensions), and were 0.76 J/m² too high on average, most of all on nitrides, SiC and diamond, and their differences were worse than predicting none (1.04 against 0.54 J/m²). The dipole is unchecked. Where two metals' barriers were calculated to differ by 0.65 eV or more, the measured difference was typically a third of that, so a ranking of metals is the calculation's, and may not hold in real contacts. The 25 electron barriers that were calculated at 0.6 eV or less, with 1.5 eV or more for holes, were 0.5 eV too low on average. About a fifth of the library was added after this comparison: most of its magnets, ordered alloys and semimetals, every crystal of over 24 atoms, and those with Pr, Nd or a noble gas. Eleven electron barriers with those metals, seven of them Cr's, were then 0.77 eV off, or 0.43 without Cr on BN, which was 2.2 eV too low. Three more were stopped unfinished.", "properties": {"electron barrier": {"bar": "missed, with an error in a change of substrate of 0.63 eV, against a bar of 0.40 and 1.31 for predicting no change", "least_change_taken_as_resolved": "0.65 eV"}, "hole barrier": {"bar": "missed, with an error in a change of substrate of 0.80 eV, against a bar of 0.40 and 1.71 for predicting no change", "least_change_taken_as_resolved": "0.8 eV"}}, "failed": {"a barrier's change between two metals on one substrate": "an error of 0.44 eV, against a bar of 0.40 and 0.38 for predicting no change", "work of separation": "an error in a change of 1.04 J/m², against a bar of 0.45 and 0.54 for predicting no change"}}, "known_limit": "Against measurements of liquid metals on crystals with a gap, this method's works of separation did worse than predicting no change. They are those of ideal, clean faces, and can be many times the measured ones, above all on diamond, SiC and nitrides. Our DFT code often warns that a k-mesh, which is shifted off Γ, lacks the crystal's symmetry. For 107 bulk crystals with that warning, the HSE06 gaps were within 0.1 eV of VASP's. Its effect on the slabs is untested.", "warnings": ["Nothing tests how far the two crystals would react in time, or whether this interface could be grown. Other faces, endings or oxygen contents can give very different values."], "caution": "Some of these results are doubtful; see the notes after them.", "substrate": {"formula": "Sr3P4", "space_group": "Fdd2", "lattice_lengths_A": [14.271, 17.356, 5.837], "face": "(110)", "cells_in_the_ending": 1, "outer_planes_before_relaxing": "P, Sr₂ at 0.7 Å, P₃ at 1.7 Å, Sr₂ at 2.6 Å", "on_the_relaxed_bare_face": "each element's outermost atom lies at a depth of 0.0 Å for P and 0.7 Å for Sr", "hse06_gap_eV": 1.5, "r2scan_rvv10_gap_without_spin_orbit_coupling_eV": 1.08, "spin_orbit_coupling_included": true, "bare_ionisation_energy_eV": 3.95, "bare_electron_affinity_eV": 2.45}, "film": {"formula": "SrRuO3", "space_group": "Pnma", "lattice_lengths_A": [5.531, 7.848, 5.568], "face": "(010)", "cells_in_the_ending": 1, "outer_planes_before_relaxing": "Ru₂O₂, O₂ at 0.5 Å, Sr₂O₂ at 2.2 Å", "on_the_relaxed_bare_face": "each element's outermost atom lies at a depth of 0.0 Å for O, 0.3 Å for Ru and 2.0 Å for Sr", "note": "The lattice lengths are the unstrained crystal's, and the bare levels the strained film's.", "bare_work_function_eV": 4.99}, "fit": "2 cells of SrRuO₃(010) on 1 of Sr₃P₄(110), with [001] along [001], in 65.6 Å² and 116 atoms; the film is strained by +4.8% and +1.6% in the plane and −3.5% along its normal", "values": {"electron_barrier_eV": 0.96, "hole_barrier_eV": 0.54, "work_of_separation_J_per_m2": 2.59, "shortest_distance_across_A": 1.64, "interface_dipole_eV": 1.58}, "standard_errors": {}, "definitions": {"electron_barrier_eV": "The substrate's conduction edge less the Fermi level.", "hole_barrier_eV": "The Fermi level less the substrate's valence edge.", "work_of_separation_J_per_m2": "The energy to part the interface into two relaxed slabs, with the film still strained.", "shortest_distance_across_A": "The shortest distance between an atom of the substrate and one of the film.", "interface_dipole_eV": "How far joining raises the film's levels against the substrate's, from where a common vacuum level puts them."}, "search": ["the learned potential PET-MAD, with D3's dispersion, relaxed 32 placings of 2 pairs of endings, and has a work of separation of 2.80 J/m² for this one", "Sr₃P₄ ends, before relaxing and in one cell of its face, in P, Sr₂ at 0.7 Å, P₃ at 1.7 Å, Sr₂ at 2.6 Å", "SrRuO₃ ends, before relaxing and in one cell of its face, in Ru₂O₂, O₂ at 0.5 Å, Sr₂O₂ at 2.2 Å", "in the search, ferromagnetic SrRuO₃ kept its bulk's structure throughout"], "other_endings": [], "bonding": "shortest distance across 1.64 Å (O–P, the film's atom first); contacts within 1.17 times their covalent radii and 0.7 Å of both atoms' shortest: O–P 1.5 per nm² at 1.64 Å, O–Sr 16.8 per nm² at 2.41–2.84 Å, Ru–P 4.6 per nm² at 2.44–2.60 Å, Ru–Sr 1.5 per nm² at 3.05 Å", "structure": {"cell_A": [[5.837, 0.0, 0.0], [0.0, 11.235, 0.0], [0.0, 0.0, 46.08]], "symbols": "P Sr Sr P P P Sr Sr P P P Sr Sr P P Sr Sr P P P Sr Sr P P P Sr Sr P P Sr Sr P P P Sr Sr P P P Sr Sr P P Sr Sr P P P Sr Sr P P P Sr Sr P Sr Sr O O O O Ru Ru O O Sr Sr O O O O Ru Ru O O Sr Sr O O O O Ru Ru O O Sr Sr O O O O Ru Ru O O Sr Sr O O O O Ru Ru O O Sr Sr O O O O Ru Ru O O", "substrate_atoms": 56, "positions_from_the_learned_potential_A": [[1.22, 2.71, 7.12], [1.42, 5.53, 7.93], [0.05, 0.09, 7.89], [5.67, 3.04, 8.79], [2.83, 10.35, 8.7], [1.48, 8.57, 8.67], [2.85, 2.29, 9.62], [4.36, 8.09, 9.87], [1.45, 7.2, 10.52], [2.93, 5.51, 10.48], [5.81, 1.63, 10.62], [0.01, 4.58, 11.51], [1.48, 10.21, 11.53], [1.43, 1.93, 12.3], [4.32, 9.47, 12.58], [4.39, 1.21, 13.29], [2.93, 6.79, 13.34], [2.91, 9.78, 14.27], [5.78, 5.91, 14.28], [4.37, 4.19, 14.3], [5.82, 9.06, 15.17], [1.44, 3.45, 15.17], [4.37, 2.7, 16.05], [5.78, 0.98, 16.07], [2.91, 8.35, 16.08], [2.93, 0.11, 17.0], [4.39, 5.68, 17.05], [4.32, 8.66, 17.77], [1.4, 4.93, 18.09], [1.47, 7.91, 18.81], [0.01, 2.26, 18.86], [5.83, 5.25, 19.78], [2.86, 1.38, 19.79], [1.45, 10.9, 19.81], [2.9, 4.53, 20.69], [4.36, 10.15, 20.69], [1.45, 9.4, 21.56], [2.86, 7.68, 21.58], [5.83, 3.82, 21.59], [0.01, 6.81, 22.52], [1.47, 1.15, 22.57], [1.4, 4.17, 23.25], [4.37, 0.33, 23.42], [4.42, 3.5, 24.4], [2.91, 8.91, 24.36], [3.0, 0.85, 25.1], [0.36, 7.9, 26.03], [4.59, 6.53, 25.39], [5.83, 10.8, 25.79], [0.74, 5.32, 27.79], [3.69, 5.24, 26.89], [0.71, 2.49, 26.88], [2.97, 10.79, 26.92], [3.69, 2.48, 27.9], [3.63, 8.08, 27.94], [1.02, 0.72, 27.99], [0.66, 5.54, 38.96], [3.62, 8.35, 38.96], [1.0, 8.2, 38.96], [3.28, 11.01, 38.96], [4.89, 6.98, 37.29], [5.23, 9.79, 37.29], [3.6, 11.03, 37.07], [0.68, 8.22, 37.07], [2.31, 9.46, 36.85], [1.97, 6.65, 36.85], [0.7, 10.91, 35.18], [3.58, 8.1, 35.18], [0.36, 8.24, 35.18], [3.92, 5.44, 35.18], [1.97, 6.65, 33.5], [2.31, 9.46, 33.5], [0.68, 8.22, 33.29], [3.6, 11.03, 33.29], [5.23, 9.79, 33.07], [4.89, 6.98, 33.07], [0.66, 5.54, 31.39], [3.62, 8.35, 31.39], [1.0, 8.2, 31.39], [3.28, 11.01, 31.39], [4.89, 6.98, 29.72], [5.23, 9.79, 29.72], [3.6, 11.03, 29.5], [0.68, 8.22, 29.5], [2.31, 9.46, 29.28], [1.97, 6.65, 29.28], [0.66, 11.16, 38.96], [3.62, 2.73, 38.96], [1.0, 2.59, 38.96], [3.28, 5.39, 38.96], [4.89, 1.37, 37.29], [5.23, 4.17, 37.29], [3.6, 5.41, 37.07], [0.68, 2.61, 37.07], [2.31, 3.85, 36.85], [1.97, 1.04, 36.85], [0.7, 5.29, 35.18], [3.58, 2.48, 35.18], [0.36, 2.63, 35.18], [3.92, 11.05, 35.18], [1.97, 1.04, 33.5], [2.31, 3.85, 33.5], [0.68, 2.61, 33.29], [3.6, 5.41, 33.29], [5.23, 4.17, 33.07], [4.89, 1.37, 33.07], [0.66, 11.16, 31.39], [3.62, 2.73, 31.39], [1.0, 2.59, 31.39], [3.28, 5.39, 31.39], [4.89, 1.37, 29.72], [5.23, 4.17, 29.72], [3.6, 5.41, 29.5], [0.68, 2.61, 29.5], [2.31, 3.85, 29.28], [1.97, 1.04, 29.28]], "relaxed_positions_A": [[1.22, 2.71, 7.12], [1.42, 5.53, 7.93], [0.05, 0.09, 7.89], [5.67, 3.04, 8.79], [2.83, 10.35, 8.7], [1.48, 8.57, 8.67], [2.85, 2.29, 9.62], [4.36, 8.09, 9.87], [1.45, 7.2, 10.52], [2.93, 5.51, 10.48], [5.81, 1.63, 10.62], [0.01, 4.58, 11.51], [1.48, 10.21, 11.53], [1.43, 1.93, 12.3], [4.32, 9.47, 12.58], [4.39, 1.21, 13.29], [2.93, 6.79, 13.34], [2.91, 9.78, 14.27], [5.78, 5.91, 14.28], [4.37, 4.19, 14.3], [5.82, 9.06, 15.17], [1.44, 3.45, 15.17], [4.37, 2.7, 16.05], [5.78, 0.98, 16.07], [2.91, 8.35, 16.08], [2.93, 0.11, 17.0], [4.39, 5.68, 17.05], [4.32, 8.66, 17.77], [1.4, 4.93, 18.09], [1.47, 7.91, 18.81], [0.01, 2.26, 18.86], [5.83, 5.25, 19.78], [2.86, 1.38, 19.79], [1.45, 10.9, 19.81], [2.9, 4.53, 20.69], [4.36, 10.15, 20.69], [1.45, 9.4, 21.56], [2.86, 7.68, 21.58], [5.83, 3.82, 21.59], [0.01, 6.81, 22.52], [1.47, 1.15, 22.57], [1.4, 4.15, 23.26], [4.37, 0.37, 23.44], [4.42, 3.49, 24.37], [2.92, 8.95, 24.32], [3.02, 0.87, 25.14], [0.43, 7.9, 26.05], [4.61, 6.58, 25.43], [5.9, 10.83, 25.79], [0.75, 5.36, 27.81], [3.69, 5.25, 26.87], [0.64, 2.49, 26.9], [3.02, 10.78, 26.91], [3.61, 2.49, 27.91], [3.67, 8.13, 27.94], [1.01, 0.72, 28.07], [0.65, 5.57, 39.04], [3.61, 8.37, 39.04], [0.99, 8.23, 39.04], [3.27, 11.04, 39.04], [4.88, 7.01, 37.37], [5.22, 9.82, 37.37], [3.59, 11.06, 37.15], [0.67, 8.25, 37.15], [2.3, 9.49, 36.93], [1.96, 6.68, 36.93], [0.69, 10.93, 35.26], [3.57, 8.12, 35.26], [0.35, 8.27, 35.26], [3.91, 5.46, 35.26], [2.04, 6.72, 33.58], [2.24, 9.53, 33.56], [0.65, 8.23, 33.33], [3.59, 11.03, 33.3], [5.15, 9.73, 33.05], [4.96, 6.92, 33.11], [0.72, 5.46, 31.42], [3.57, 8.25, 31.47], [1.08, 8.08, 31.4], [3.2, 10.99, 31.4], [5.08, 6.86, 29.56], [5.11, 9.6, 29.64], [3.67, 10.94, 29.43], [0.72, 8.26, 29.51], [2.24, 9.49, 29.36], [2.08, 6.78, 29.23], [0.65, 11.18, 39.04], [3.61, 2.76, 39.04], [0.99, 2.61, 39.04], [3.27, 5.42, 39.04], [4.88, 1.39, 37.37], [5.22, 4.2, 37.37], [3.59, 5.44, 37.15], [0.67, 2.63, 37.15], [2.3, 3.87, 36.93], [1.96, 1.06, 36.93], [0.69, 5.31, 35.26], [3.57, 2.51, 35.26], [0.35, 2.65, 35.26], [3.91, 11.08, 35.26], [2.02, 1.11, 33.55], [2.24, 3.92, 33.55], [0.66, 2.61, 33.32], [3.59, 5.43, 33.31], [5.15, 4.12, 33.1], [4.94, 1.3, 33.1], [0.66, 11.14, 31.41], [3.55, 2.76, 31.48], [1.02, 2.57, 31.4], [3.25, 5.45, 31.39], [4.81, 1.34, 29.78], [5.09, 4.1, 29.72], [3.64, 5.41, 29.31], [0.57, 2.62, 29.42], [2.2, 3.93, 29.33], [2.05, 1.03, 29.29]], "largest_force_eV_per_A": 0.073}, "notes_on_the_results": {"warnings": ["The joined cell has rearranged, moving an atom of P in Sr₃P₄ by 2.9 Å, and another search could end elsewhere.", "The crystals have begun to react or mix, and the values include that. These atoms have lost at least half of their shortest bonds to their own crystal, and are bonded to the other: 1 P of Sr₃P₄ (from P to Ru)."]}, "run_times": ["structure search with the learned potential PET-MAD and D3 (116 atoms): 278 s on 16 vCPUs (Intel Xeon).", "r²SCAN+rVV10 potentials and edges of a bulk crystal in our DFT code (14 atoms): 8 s on 16 vCPUs (AMD EPYC).", "HSE06 band edges of a bulk crystal in our DFT code (14 atoms): 17 s on 16 vCPUs (AMD EPYC).", "r²SCAN+rVV10 relaxation of a slab in our DFT code, 3 runs (56 to 116 atoms): 113 to 1,164 s each on 16 vCPUs (AMD EPYC, Intel Xeon).", "r²SCAN+rVV10 single point of a slab in our DFT code (116 atoms): 328 s on 60 vCPUs (Intel Xeon).", "r²SCAN+rVV10 single point of a slab in our DFT code, 2 runs (56 to 60 atoms): 136 to 318 s each on 16 vCPUs (Intel Xeon)."]}